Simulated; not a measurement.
{"property": "nucleation of a metal on a surface: a small cluster", "metal": "Nb", "atoms": 2, "substrate": "bare RuO₂(110)", "series": ["Nb clusters on bare RuO₂(110), by the number of atoms", "Clusters of 2 atoms on bare RuO₂(110), by the metal", "Clusters of 2 Nb atoms, by the substrate"], "slab": "The slab was cut from the bulk crystal, with 3 trilayers. The lowest is held at the bulk's places. Its cell has 108 atoms. This slab's lowest state is magnetic in r²SCAN+rVV10, and more weakly so in RPBE, which wasn't checked against a measurement.", "method": "Plane-wave PAW DFT, with a dipole correction, a 3×3 k-mesh and 0.15 eV of Gaussian smearing, from which the energies are extrapolated to none. PBEsol (cutoff 510 eV) chose the structures. r²SCAN+rVV10 (570 eV) and RPBE (510 eV) relaxed those again wherever they give a value, with no wider search. All are on r²SCAN+rVV10's lattice. In the DFT code each final energy had a search for lower electronic states with collinear spins, which doesn't try every magnetic order. There is no spin–orbit, zero-point or thermal term, and no vibrations were calculated. The free atom is in each method's lowest state, which needn't be the real atom's.", "search": "The learned potentials PET-MAD-S v1.6.0 and PET-OMat-S v1.0.0 (with D3) and a third one relaxed 430 random, grown and altered starts, and any that split or came within 4.3 Å of its periodic image was dropped. PBEsol at 450 eV on a 2×2 k-mesh shifted off Γ began to relax 8 of their low structures, and went on with 1, of which 1 had the full settings. A potential also chose some of the relaxations' steps, but every structure here ends on DFT's own forces (at most 0.06 eV/Å, or 0.08 in the other relaxed methods).", "definitions": "On the learned potentials most of this metal's clusters break bonds of this surface, so flat and heaped ones aren't compared. The energies are of the lowest structure that was met by relaxing clusters onto the surface, and include any reaction, so the binding against free atoms is only a lower bound. A positive binding is a gain.", "known_errors": "This method missed our own marks against measurements. In r²SCAN+rVV10, dimers' binding on metals had a median error of 47% (0.09 eV; always guessing the measured median gives 34%), too strong in 6 of 14, with the right sign in 10 of 11 changes over 0.1 eV. Lone atoms' binding, nearly all on metals, had a median error of 26% (0.53 eV; always guessing the measured median gives 15%), too strong in 21 of 26, with the right sign in 48 of 62 changes over 0.1 eV. Whether the flat cluster of six is the lower gave the observed wetting in 50 of 59 pairs, and wrongly said 'wets' in 9 and 'does not wet' in 0, while guessing that metals alone are wetted gets 50. No nitride, silica or passivated face was among these. A search of twice the effort from another seed, on 5 random pairs of this sort, ended over 0.1 eV lower for 3 of 10 structures and as much higher for 1 (by at most 0.6 eV, or 4% of that one's binding against free atoms).", "doubts": ["Some of these results are doubtful; see the notes after them."], "energies_eV": {"energy per atom over the bulk metal": {"PBEsol": -2.64, "r²SCAN+rVV10": -3.05, "RPBE": -2.65}, "binding per atom, against free atoms": {"PBEsol": 10.35, "r²SCAN+rVV10": 9.81, "RPBE": 9.04}}, "structures_in_PBEsol": {"surface_cell_ang": [[11.25, 0.0], [-4.16, 10.45]], "lowest": {"shape": "a line", "distances_between_neighbours_ang": [3.35], "each_atom's_nearest_in_the_slab_ang": ["O 1.80, O 1.90, O 1.98", "O 1.80, O 1.91, O 1.97, O 1.99"], "heights_over_the_clean_slab's_highest_atom_but_H_ang": [-0.41, -0.03], "slab_bonds_parted": {"O–Ru": 5}, "largest_move_of_a_slab_atom_but_H_ang": 2.12, "bader_charge_e": 4.89, "atoms'_Hirshfeld_moments_muB": [0.0, 0.0], "moment_of_the_cell_muB": 3.3, "work_function_eV": 5.04, "binding_within_the_cluster_lifted_off_and_frozen_eV": 1.49, "binding_of_that_frozen_cluster_to_the_slab_eV": 19.2, "distance_to_its_periodic_image_ang": 8.6, "atoms_from_its_middle_ang": ["Nb 1.32 -1.01 -0.19", "Nb -1.32 1.01 0.19"], "nearest_slab_atoms_ang": ["O -2.73 1.96 0.79", "O 2.70 -1.83 0.63", "O 0.13 -2.45 -0.53", "O 0.05 -0.06 0.99", "O -2.16 -0.36 -0.95", "O -0.36 2.32 -0.95", "O 2.41 0.83 -0.27", "O 0.48 -0.12 -1.97", "O 2.59 -1.66 -1.97", "Ru -1.21 0.96 -2.31", "Ru 2.41 0.38 -2.27", "O -2.84 2.01 -2.16", "Ru 3.97 -2.61 -0.78", "Ru -3.96 2.78 -0.79"]}}, "lone_adatom": {"in_PBEsol": {"each_atom's_nearest_in_the_slab_ang": ["O 1.84, O 1.84, O 1.93"], "heights_over_the_clean_slab's_highest_atom_but_H_ang": [-0.51], "slab_bonds_parted": {"O–Ru": 3}, "largest_move_of_a_slab_atom_but_H_ang": 2.17, "bader_charge_e": 2.53, "atoms'_Hirshfeld_moments_muB": [0.0], "moment_of_the_cell_muB": 5.5, "work_function_eV": 5.38}}, "free_atom's_unpaired_electrons": {"PBEsol": 5.0, "r²SCAN+rVV10": 5.0, "RPBE": 5.0}, "bulk_metal_cohesive_energy_eV": {"PBEsol": 7.7, "r²SCAN+rVV10": 6.76, "RPBE": 6.39}, "clean_slab_in_PBEsol": {"work_function_eV": 5.39}, "notes_on_the_results": {"doubts": ["Where a surface reacts, a wider search often finds a lower lone adatom, and this one has had none. So no binding of a lone adatom, or against one, is given.", "On the learned potentials, bonds of the slab parted under 91% of the clusters of four that were let down on it. Such structures are many, so a lower one may well have been missed, for the lone adatom too.", "The program questioned the state or energy of the free atom in PBEsol (fractionally_occupied_shell).", "The clean slab is magnetic in PBEsol, r²SCAN+rVV10 and RPBE, which may be an artefact, and the energies there include whatever of that magnetism the metal quenches."]}, "run_times": ["relaxations with a learned potential, and not DFT, 3 runs (109 to 110 atoms): 8 to 21 s each on one shared H100.", "search for a cluster's structures on the learned potential PET-MAD-S v1.6.0, 2 runs (109 to 110 atoms): 402 to 1,621 s each on 8 vCPUs (AMD EPYC, Intel Xeon).", "search for a cluster's structures on the learned potential PET-OMat-S v1.0.0, 2 runs (109 to 110 atoms): 367 to 1,120 s each on 8 vCPUs (AMD EPYC).", "PBEsol points of a first look at a cluster, in the DFT code, 11 runs (109 to 110 atoms): 13 to 20 s each on one H100.", "PBEsol points of a first look at a cluster (first steps chosen on PET-MAD-S v1.6.0, corrected to them), in the DFT code, 3 runs (109 to 110 atoms): 23 to 32 s each on one H100.", "PBEsol points of a first look at a cluster (first steps chosen on PET-OMat-S v1.0.0, corrected to them), in the DFT code, 2 runs (109 to 110 atoms): 22 to 41 s each on one H100.", "PBEsol points that relax a cluster, in the DFT code, 2 runs (109 to 110 atoms): 21 to 43 s each on one H100.", "PBEsol points that relax a cluster, with the search for lower states, in the DFT code, 2 runs (109 to 110 atoms): 82 to 87 s each on one H100.", "r²SCAN+rVV10 points that relax a cluster, with the search for lower states, in the DFT code, 2 runs (109 to 110 atoms): 77 to 206 s each on one H100.", "RPBE points that relax a cluster, with the search for lower states, in the DFT code, 3 runs (109 to 110 atoms): 66 to 110 s each on one H100.", "PBEsol single points of a cluster lifted off its slab, with the search for lower states, in the DFT code (2 atoms): 10 s on one H100.", "r²SCAN+rVV10 relaxation of a clean slab (108 atoms): 725 s on 16 vCPUs (AMD EPYC).", "PBEsol relaxation of a clean slab, 2 runs (108 atoms): 105 to 591 s each on 16 vCPUs (AMD EPYC).", "test of whether clusters break a slab's bonds, on the learned potential PET-MAD-S v1.6.0 (112 atoms): 278 s on 4 vCPUs (Intel Xeon).", "test of whether clusters break a slab's bonds, on the learned potential PET-OMat-S v1.0.0 (112 atoms): 313 s on 4 vCPUs (AMD EPYC).", "drawing of a cluster's random starts, 5 runs (109 to 111 atoms): 3 to 5 s each on 4 vCPUs (AMD EPYC, Intel Xeon).", "RPBE relaxation of a clean slab, 2 runs (108 atoms): 111 to 871 s each on 16 vCPUs (AMD EPYC, Intel Xeon).", "PBEsol single point of a clean slab, with the search for lower states, in the DFT code (108 atoms): 368 s on 16 vCPUs (AMD EPYC).", "PBEsol states of a free atom in the DFT code (1 atoms): 17 s on 8 vCPUs (AMD EPYC).", "PBEsol relaxation of a bulk metal in the DFT code (1 atoms): 14 s on 8 vCPUs (AMD EPYC).", "r²SCAN+rVV10 single point of a clean slab, with the search for lower states, in the DFT code (108 atoms): 645 s on 16 vCPUs (AMD EPYC).", "r²SCAN+rVV10 states of a free atom in the DFT code (1 atoms): 95 s on 8 vCPUs (AMD EPYC).", "r²SCAN+rVV10 relaxation of a bulk metal in the DFT code (1 atoms): 14 s on 8 vCPUs (AMD EPYC).", "RPBE single point of a clean slab, with the search for lower states, in the DFT code (108 atoms): 355 s on 16 vCPUs (AMD EPYC).", "RPBE states of a free atom in the DFT code (1 atoms): 28 s on 8 vCPUs (AMD EPYC).", "RPBE relaxation of a bulk metal in the DFT code (1 atoms): 11 s on 8 vCPUs (AMD EPYC)."]}